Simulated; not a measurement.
{"capacitor": "A film of tetragonal (P4₂/nmc) ZrO₂ (100), 8 cation planes thick, at the polar bulk's lattice, between Ir(110) electrodes", "model": "It's a periodic stack at 0 K, which starts as one domain with abrupt, coherent interfaces, though the search may move their outermost anions. One slab of the electrode joins the film's top to the next image's bottom, which shorts the capacitor. The cell's area is 80.0 Å², each plane has 6 of the film's cations, and the electrodes are strained onto it. Below, the bulk is a crystal that is held at the film's lattice in the plane, and relaxed across it. Unless a change is named, the film starts stoichiometric, with each face ending in half of a plane of O, one for each outermost cation. The face's indices are those of the fluorite's cube, and the fourfold axis lies in the plane, along the polar bulk's long axis. Polarisation is counted from the cubic fluorite's, with every O kept between its two planes of cations.", "method": "Plane-wave PAW DFT in VASP 6.6.1 at 520 eV, with 2 irreducible k-points, Gaussian smearing of 0.15 eV and no spin. For each face the learned potential PET-MAD proposed structures, from a basin-hopping search of the registry and the outermost atoms' places, at one orientation of the electrode. Where it found several low ones, they were ranked by three DFT steps each, in a film of 6 cation planes whose middle was held as in the bulk. The whole stack's atoms and its third cell vector were then relaxed in r²SCAN+rVV10, with PET-MAD proposing the steps. Every other method is a single point on that structure. A barrier is the distance from the Fermi level to the film's band edge, extrapolated to its outermost cations along the straight line of the electrostatic potential at its middle's atoms, whose slope is the field. In a polar (001) fluorite that line is fitted with a tail from each face, which falls to 31% a plane, so its field is the one that the middle would have without the faces' distortions. r²SCAN+rVV10's edges are those of a crystal that repeats the film's middle, on a Γ-centred mesh and without spin–orbit coupling. Each other method's edges are those, moved by its difference from r²SCAN+rVV10 in the bulk. r²SCAN+rVV10, PBEsol, LDA and RPBE, whose gaps are too small, are each self-consistent in the whole stack, as is TASK, whose gap is wider. The values with HSE06's edges keep r²SCAN+rVV10's potential and Fermi level in the stack. The polarisation is the Berry phase of the crystal that repeats the middle, and the displacement field adds the electrons' response to the film's field, by PBEsol's optical permittivity. A layer's offset is null where it lacks a fifth or more of the bulk's anions. A contact is a pair within 1.2 times the sum of its covalent radii, and isn't a bond where anions lie between two metals.", "known_errors": "These ideal interfaces miss our marks against measured ones, which are rough, oxidised and full of defects. Our 52 barriers with HSE06's edges are a mean of 0.6 eV (28%) off, counting three that we couldn't calculate as wholly wrong, and their changes between electrodes 0.47 eV (94%), with 71% of signs right. In GaN the Fermi level always came out too near the valence band, by up to 1.2 eV. In our own tests, HSE06 in the whole stack differed from its edges alone by a mean of 0.15 eV, and by up to 0.7 (25%). An electrode twice as thick moved two stacks' barriers by up to 0.07 eV (3%), and Quantum ESPRESSO matched VASP's PBEsol barriers to a mean of 0.01 eV (under 1%). These energies have no measured values to be checked against. Faces of nearly the same energy can have very different barriers, and the search can miss a lower one. Between HfO₂, Hf₀.₅Zr₀.₅O₂ and ZrO₂ on one electrode, beyond the usual shift between those films, 30% of the barriers differed by over 0.25 eV (14% of their mean), and the worst by 2.5 eV, which can reverse the change on switching. So such a difference may come from the face that was found, and not from the film or electrode.", "numerical_checks": "The relaxation took 7 DFT points, and left a largest force of 0.027 eV/Å. A single point with spin ended with no moment over 0.05 µB. A finer k-mesh moves PBEsol's barriers by up to 0.002 eV (0.1% of its gap), and the voltage across the film from -0.068 to -0.066 V (by 3%).", "the_film's_bulk": {"lattice": "held at the film's in the plane", "atoms_in_its_cell": 12, "that_cell's_r²SCAN+rVV10_edges_A": [5.269, 5.059, 5.077], "angles_deg": [90.0, 90.0, 90.0], "gaps_eV": {"r²SCAN+rVV10": 4.65, "PBEsol": 4.06, "LDA": 4.02, "RPBE": 4.16, "TASK": 5.35, "HSE06": 5.77}, "the_polar_phase's_r²SCAN+rVV10_polarisation_across_the_film_uC_per_cm2": 54.3, "its_PBEsol_optical_permittivity": 5.43}, "the_electrodes": {"crystal": "fcc Ir", "face": "Ir(110)", "r²SCAN+rVV10_bulk_a_b_c_A": [3.847, 3.847, 3.847], "principal_strains_to_fit_the_film_percent": [-1.4, -3.1], "atomic_planes": 7, "atoms_in_its_first_plane": {"Ir": 8}}, "against_the_polar_film": {"about": "Both capacitors have the same atoms and the polar bulk's lattice in the plane, and each has its own lowest interfaces.", "this_film": "It stays tetragonal.", "the_polar_film": "It stays polar, with 108% of the bulk's polarisation across its middle.", "energy_over_the_polar_capacitor_meV_per_formula_unit": {"r²SCAN+rVV10": 40.0, "PBEsol": 36.0, "LDA": 39.0, "RPBE": 19.0, "the_methods_agree_in_sign": "yes", "PBEsol_on_a_finer_k-mesh": 37.0}, "the_same_for_the_bulk_crystals_in_that_plane_meV_per_formula_unit": {"r²SCAN+rVV10": 33.0, "PBEsol": 36.0, "LDA": 33.0, "RPBE": 43.0}, "what_the_two_interfaces_and_the_field_add_to_that_difference_J_per_m2": {"r²SCAN+rVV10": 0.06, "PBEsol": 0.0, "LDA": 0.06, "RPBE": -0.22}}, "the_film": {"outcome": "It stays tetragonal.", "between_the_outermost_cation_planes_A": 17.77, "barriers_at_the_bottom_and_top_eV": {"HSE06's edges on r²SCAN+rVV10's line-up": {"for_electrons": [2.35, 2.28], "for_holes": [3.4, 3.48]}, "r²SCAN+rVV10": {"for_electrons": [1.93, 1.85], "for_holes": [2.7, 2.78]}, "PBEsol": {"for_electrons": [1.63, 1.56], "for_holes": [2.41, 2.48]}, "LDA": {"for_electrons": [1.58, 1.51], "for_holes": [2.42, 2.49]}, "RPBE": {"for_electrons": [1.67, 1.61], "for_holes": [2.46, 2.52]}, "TASK": {"for_electrons": [2.27, 2.19], "for_holes": [3.06, 3.14]}, "PBEsol_on_a_finer_k-mesh": {"for_electrons": [1.62, 1.56], "for_holes": [2.41, 2.48]}}, "upward_field_in_the_film_MV_per_cm": {"r²SCAN+rVV10": -0.4, "PBEsol": -0.4, "LDA": -0.4, "RPBE": -0.4, "TASK": -0.4}, "r²SCAN+rVV10_in_the_middle": {"upward_polarisation_of_its_structure_at_no_field_uC_per_cm2": -3.2, "upward_displacement_field_uC_per_cm2": -3.4, "strain_across_the_film_percent": 0.2}, "r²SCAN+rVV10_cation_planes_from_the_bottom": {"height_A": [0.0, 2.46, 5.09, 7.62, 10.16, 12.7, 15.29, 17.77], "cations'_offset_above_their_layer's_anions_A": [null, -0.08, 0.0, -0.02, -0.02, -0.02, 0.01, null], "that_offset_in_the_bulk_A": [0.0, 0.0, 0.0, 0.0, 0.0, 0.0, 0.0, 0.0], "states_at_the_Fermi_level_per_eV_and_cation": [0.068, 0.0033, 0.00025, 2.1e-05, 2.1e-05, 0.00026, 0.003, 0.065], "nearest_phase_of_each_pair_of_neighbouring_layers": ["tetragonal, but distorted", "tetragonal", "tetragonal", "tetragonal", "tetragonal", "tetragonal", "tetragonal"], "cations'_mean_Bader_charge_e": [2.52, 2.68, 2.68, 2.68, 2.68, 2.68, 2.68, 2.54]}, "r²SCAN+rVV10_interfaces": {"bottom": {"outermost_cations_to_the_electrode's_first_plane_A": 2.69, "that_plane's_buckling_A": 0.23, "outermost_non-metals'_heights_beyond_those_cations_A": {"O": [0.78, 0.8, 0.87, 0.94, 1.0, 1.06]}, "contacts_from_the_film_to_the_electrode": [{"pair": "O–Ir", "per_nm2": 7.5, "shortest_and_mean_A": [1.99, 2.02]}, {"pair": "Zr–Ir", "per_nm2": 18.8, "shortest_and_mean_A": [2.86, 3.24]}], "the_film_is_reconstructed_here": "Its atoms under the outermost cations lie up to 0.6 Å from the bulk's sites.", "Bader_charge_of_the_electrode's_nearer_half_e_per_nm2": -0.19, "outermost_non-metals'_mean_Bader_charges_e": {"O": -1.17}, "search": "PET-MAD relaxed 192 structures, and DFT tried 4. In J/m² over the chosen one they had 0.00, 0.02, 0.08, 0.08 in r²SCAN+rVV10, roughly, and 0.00, 0.02, 0.05, 0.05 on PET-MAD."}, "top": {"outermost_cations_to_the_electrode's_first_plane_A": 2.73, "that_plane's_buckling_A": 0.27, "outermost_non-metals'_heights_beyond_those_cations_A": {"O": [0.87, 0.87, 0.98, 0.99, 1.0, 1.0]}, "contacts_from_the_film_to_the_electrode": [{"pair": "O–Ir", "per_nm2": 7.5, "shortest_and_mean_A": [1.99, 2.02]}, {"pair": "Zr–Ir", "per_nm2": 15.0, "shortest_and_mean_A": [2.84, 3.18]}], "the_film_is_reconstructed_here": "Its atoms under the outermost cations lie up to 0.5 Å from the bulk's sites.", "Bader_charge_of_the_electrode's_nearer_half_e_per_nm2": 0.07, "outermost_non-metals'_mean_Bader_charges_e": {"O": -1.18}, "search": "PET-MAD relaxed 192 structures, and DFT tried 4. In J/m² over the chosen one they had 0.00, 0.09, 0.11, 0.10 in r²SCAN+rVV10, roughly, and 0.00, 0.09, 0.12, 0.13 on PET-MAD."}}, "r²SCAN+rVV10_structure": {"formula": "O96Zr48Ir56", "cell_A": [[5.269, 0.0, 0.0], [0.0, 15.177, 0.0], [-2.335, -2.201, 31.367]], "only_these_atoms_are_printed": "those from 0.7 Å inside the outermost cations' planes to 3.7 Å outside", "atoms_x_y_z_A": "Ir 1.44 1.04 -2.78; Ir 1.42 12.49 -2.74; Ir 4.07 1.04 -2.74; Ir 1.37 4.86 -2.73; Ir 3.99 4.88 -2.73; Ir 4.05 12.50 -2.66; Ir 4.01 8.65 -2.57; Ir 1.39 8.60 -2.55; O 1.43 11.42 -1.06; O 3.72 5.90 -1.00; O 1.47 3.93 -0.94; O 4.09 1.91 -0.87; O 4.10 11.68 -0.80; O 1.55 0.96 -0.78; Zr 0.06 10.03 -0.44; Zr 2.77 7.66 -0.16; Zr 0.02 5.07 -0.01; Zr 5.04 0.42 0.14; Zr 2.49 12.53 0.22; Zr 2.42 2.55 0.24; Zr 0.03 7.57 17.61; Zr 2.66 5.35 17.63; Zr 3.06 10.18 17.74; Zr 0.42 2.72 17.76; Zr 3.37 0.05 17.95; Zr 0.73 12.84 17.96; O 1.74 6.91 18.64; O 4.38 6.01 18.64; O 1.51 11.05 18.76; O 4.47 9.10 18.76; O 1.84 3.80 18.77; O 4.15 1.83 18.77; Ir 1.69 14.06 20.34; Ir 4.32 14.01 20.34; Ir 1.70 2.70 20.50; Ir 4.33 10.19 20.51; Ir 1.69 10.21 20.56; Ir 4.32 2.68 20.57; Ir 1.73 6.46 20.61; Ir 4.36 6.45 20.61"}}, "run_times": ["r²SCAN+rVV10 relaxation of the film's bulk crystal in VASP, 2 runs (12 atoms): 286 to 608 s each on 32 vCPUs (AMD EPYC).", "r²SCAN+rVV10, PBEsol, LDA, RPBE, TASK band edges of the film's bulk crystal in VASP, 2 runs (12 atoms): 91 to 92 s each on 32 vCPUs (AMD EPYC).", "HSE06 band edges of the film's bulk crystal in VASP, 2 runs (12 atoms): 2,387 to 3,294 s each on 32 vCPUs (AMD EPYC).", "r²SCAN+rVV10 Berry phases and PBEsol optical permittivity of the film's bulk crystal in VASP (12 atoms): 736 s on 32 vCPUs (AMD EPYC).", "r²SCAN+rVV10 relaxation of an electrode's bulk crystal in VASP (4 atoms): 359 s on 16 vCPUs (AMD EPYC).", "search for an interface's structure with the learned potential PET-MAD, 4 runs (128 atoms): 645 to 778 s each on 32 vCPUs (AMD EPYC, Intel Xeon).", "first relaxation of a capacitor with the learned potential PET-MAD, 16 runs (164 to 200 atoms): 15 to 28 s each on 8 vCPUs (AMD EPYC, Intel Xeon).", "r²SCAN+rVV10 relaxation of a capacitor in VASP, with steps from PET-MAD, 16 runs (164 to 200 atoms): 1,539 to 6,629 s each on 32 vCPUs (AMD EPYC, Intel Xeon).", "r²SCAN+rVV10 single point of a capacitor in VASP, with Bader charges by critic2, 2 runs (200 atoms): 1,347 to 1,652 s each on 32 vCPUs (AMD EPYC, Intel Xeon).", "PBEsol, LDA, RPBE single points of a capacitor in VASP, 2 runs (200 atoms): 1,785 to 2,299 s each on 32 vCPUs (AMD EPYC, Intel Xeon).", "PBEsol single point of a capacitor in VASP, 2 runs (200 atoms): 1,598 to 1,922 s each on 32 vCPUs (AMD EPYC).", "r²SCAN+rVV10 single point of a capacitor with spin in VASP, 2 runs (200 atoms): 3,727 to 4,817 s each on 32 vCPUs (Intel Xeon).", "TASK single point of a capacitor in VASP, 2 runs (200 atoms): 1,336 to 1,532 s each on 32 vCPUs (Intel Xeon).", "r²SCAN+rVV10 band edges and Berry phase of a crystal that repeats the film's middle in VASP, 2 runs (12 atoms): 89 to 102 s each on 32 vCPUs (AMD EPYC)."]}